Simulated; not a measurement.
{"formula": "CaMn4In8", "space_group": "I4/mmm", "property": "magnetic ground state among collinear orders", "method": {"name": "r²SCAN", "program": "dft", "known_error": "On metals of V to Ni other than oxides and halides in our tests, it told rightly whether a magnet has a net moment or is an antiferromagnet in 82 of 96, made strong magnets' net moments 14% too large on average, and gave moments to 13 of 22 that have no magnetic order. Its competing phases and elements may have used any of our builds. Put on one zero, their energies agreed within 0.13 meV per atom in nine of ten, but about one magnetic run in fifty ended in another state."}, "notes": ["The moments are spins alone, and a site's is that within a sphere whose radius is about 0.4 of its atom's shortest bond.", "A label such as In1 counts that element's sites, in the structure's order.", "Moments that are too large can reverse the polarisation's sign, as they do in iron.", "In our tests r²SCAN made most magnetic metals' net moments too large, a few by over half. A weak moment can be several times too large, and even a large one may not be real."], "caution": "Some of these results are doubtful; see the notes after them.", "structure": {"cell": {"a": 9.769, "c": 5.875}, "sites": [["Ca", "2a", 0, 0, 0], ["Mn", "8f", 0.25, 0.25, 0.25], ["In", "8i", 0.3303, 0, 0], ["In", "8j", 0.2739, 0.5, 0]], "relaxed_in": "r²SCAN", "starting_structure": "a guess, made by putting other elements into a known structure and scaling its cell"}, "values": {"magnetic_order": "ferromagnetic", "kind_of_order_is_decided_in_this_method": false, "net_moment_μB_per_formula_unit": 14.81, "magnetisation_T": 0.62, "site_moments_μB": {"Ca": -0.04, "Mn": 3.89, "In1": -0.06, "In2": -0.08}, "spin_polarisation_at_fermi_level_percent": -32, "list_of_orders": [{"order": "parallel spins", "energy_meV_per_magnetic_atom": 0}, {"order": "spins opposed in half of the Mn–Mn pairs at 2.94 Å and half at 4.88 Å", "energy_meV_per_magnetic_atom": 6.8}, {"order": "spins opposed in none of the Mn–Mn pairs at 2.94 Å and 1/4 at 4.88 Å", "energy_meV_per_magnetic_atom": 9.8}, {"order": "spins opposed in half of the Mn–Mn pairs at 2.94 Å and 3/4 at 4.88 Å", "energy_meV_per_magnetic_atom": 18.5}, {"order": "spins opposed in all of the Mn–Mn pairs at 2.94 Å and all at 4.88 Å", "energy_meV_per_magnetic_atom": 33}]}, "ground_state": {"method": "r²SCAN", "program": "dft", "energy_above_hull_meV_per_atom": 30}, "notes_on_the_results": {"notes": ["By their coarse meshes of k-points, the list's energies can be several meV off.", "The polarisation is averaged over about 0.1 eV, and is negative since it favours the minority spin.", "The magnetic order is undecided, since the lowest states are too close to rank with confidence. One of them has opposed spins and no net moment, and the values are for another.", "This is the lowest state found from ten collinear starts. The list's distances and energies, per Mn, are from rougher runs with fewer k-points, on the structure relaxed from parallel spins. With the two compared states relaxed and with the full k-points, the best other state lies 3.2 meV per Mn higher. The best other state turns over less often than the simplest orders do, as with two layers up and two down, or unevenly, as with one spin in four. Against parallel spins, the lowest of the simplest lies at +14.8 meV per Mn with the full k-points. The list leaves out further states, from +19.3 up.", "By our own fit to the orders' energies, the couplings compete. So a non-collinear order, which this search leaves out, may be lower."]}}